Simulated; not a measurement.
{"formula": "Y3Se4", "space_group": "C2/m", "property": "electric field gradients and quadrupole couplings", "method": {"name": "r²SCAN+rVV10", "program": "dft", "known_error": "In our tests on 74 crystals, 83 quadrupole couplings of various elements lay typically 10% from the measured ones, and within 25% four times in five, though small ones can be far off."}, "notes": ["The gradients are for atoms at rest. Vzz is the tensor's principal value of largest size. A site's number counts its element's sites in the structure's order."], "caution": "Some of these results are doubtful; see the notes after them.", "values": {"sites": {"Y1": {"Vzz_1e21_V_per_m2": -2.13, "asymmetry": 0.02}, "Y2": {"Vzz_1e21_V_per_m2": 0.18, "asymmetry": 0.01}, "Se1": {"Vzz_1e21_V_per_m2": -1.01, "asymmetry": 0.77, "Vzz_axis": "along b"}, "Se2": {"Vzz_1e21_V_per_m2": -2.53, "asymmetry": 0.55, "Vzz_axis": "towards a neighbouring Y"}}}, "structure": {"cell": {"a": 13.394, "b": 4.062, "c": 7.047, "beta": 101.04}, "sites": [["Y", "2a", 0, 0, 0], ["Y", "4i", 0.2457, 0, 0.7428], ["Se", "4i", 0.127, 0, 0.3686], ["Se", "4i", 0.3758, 0, 0.1244]], "relaxed_in": "r²SCAN+rVV10", "starting_structure": "a guess, made by putting other elements into another crystal's structure, and relaxing or resizing it with learned potentials"}, "ground_state": {"method": "r²SCAN+rVV10", "program": "dft", "energy_above_hull_meV_per_atom": 0, "magnetic_order": "none"}, "notes_on_the_results": {"notes": ["By Löwdin's projections, Se1's p orbital along the axis of Vzz holds 1.58 electrons, and the two across it 1.57 each on average; Se2's p orbital along the axis of Vzz holds 1.60 electrons, and the two across it 1.56 each on average. These counts move charge from anions to cations, so they compare only between sites with like neighbours, and to about 0.03 electron. In our tests an imbalance of under 0.2 electron followed the gradient poorly.", "At Y1 and Y2, a coarser mesh of k-points may change the gradient by up to a quarter, or by 0.04 × 10²¹ V/m² where it is small.", "The remaining notes are on the crystal's structure and ground state.", "Learned potentials relaxed some other structures of this formula and put them higher, and DFT didn't calculate them, so one may still be lower."]}, "run_times": {"this_property": ["r²SCAN+rVV10 single point with electric field gradients, 2 runs (7 atoms): 17 s (1,024 k-points) and 24 s (2,000 k-points) on 16 vCPUs (AMD EPYC).", "r²SCAN+rVV10 single point (7 atoms, 432 k-points): 12 s on 16 vCPUs (AMD EPYC).", "Together these used 14 vCPU-minutes."]}}